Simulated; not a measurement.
{"step": "Ti(N(CH3)2)* → Ti(CH3NCH2)* + H*", "face": "TiSi(210)", "method": "r²SCAN+rVV10 single points in two plane-wave PAW programs, our DFT code and VASP 6.6.1 (at 600 eV, mostly on its GW or hard potentials, with real-space projectors and from a rough start in RPBE), on a saddle and the minima on its two sides, as rev-vdW-DF2 made them from a learned potential's path. They share the slab of 64 atoms, the k-mesh and the smearing. Both values are without spin, so that they can be compared. rev-vdW-DF2 found no moment at the saddle, though r²SCAN may have a lower, magnetic state. The minima needn't be the lowest states of the reactants and products, and a star marks what is adsorbed. This tests the programs, and says nothing of the functional's own error.", "bonded": {"before": "Ti to 2 Si and 3 Ti; N to 1 Ti", "top": "Ti to 2 Si and 2 Ti; N to 1 Ti", "after": "Ti to 2 Si and 2 Ti; N to 1 Ti; H to 1 Ti"}, "top_above_the_minimum_before_it_eV": {"our DFT code": 0.758, "VASP": 0.756, "difference": "0.002 eV, 0.3% of their mean size"}, "top_above_the_minimum_after_it_eV": {"our DFT code": 0.781, "VASP": 0.785, "difference": "0.004 eV, 0.5% of their mean size"}, "run_times": ["r²SCAN+rVV10 single point on a slab in our DFT code, with a search for lower electronic states, 3 runs (74 atoms): 100 to 785 s each on 16 vCPUs (AMD EPYC, Intel Xeon)."]}